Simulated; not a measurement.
{"reaction": "VOCl3 + AlI3 → VOCl2I + AlClI2", "what": "Exchange of ligands in the gas: Cl on V changes places with I on the Al of AlI3.", "about": "One reaction of two uncharged molecules in the gas. The first is a precursor for atomic layer or chemical vapour deposition, a fragment of one or the product of its earlier exchanges, and the other a co-reactant, etchant, by-product or radical that it may meet. Such reactions run where doses overlap, and are only analogues of those on a surface. The reaction was listed by rule, so the same pair may react faster in another way, and its molecules may never have been made. Each is taken as a monomer, though some, such as BH3 and many of Al's, dimerise. Formulas show which atoms are joined, and no multiple bonds.", "method": {"program": "PySCF 2.15.1, in Gaussian basis sets with density fitting. Elements beyond Kr have scalar-relativistic core potentials, and lighter ones no relativity.", "search": "The learned potential OrbMol-v2 searched each molecule's shapes, conformers and spins. It sought the path from random guesses with the bonds half made, and by drawing the free molecules together, and followed each saddle down on both sides. Isomers of one complex are taken to interconvert freely.", "structures": "The lowest few forms of each molecule and the lowest path's saddles were relaxed in ωB97X-D3(BJ), in def2-TZVP with def2-SVP on C and H. So were that path's intermediates, and the reactants' complex and the deepest one where the potential binds them by over 34 kJ/mol, in one whole spin. That functional also gave the harmonic vibrations (by finite differences), the dipoles, the Mayer bond orders and the Hirshfeld charges, whose free atoms are spherical, spin-restricted Hartree–Fock ones.", "energies": "Single points on those structures in def2-TZVPD, with no counterpoise correction. ωB97M-V is the main method, and each molecule has the spin that is lowest in it. Open shells are unrestricted, and so is a singlet saddle, pair's complex or molecule with a partly filled d shell, where ωB97X-D3(BJ) finds that lower. Those states were tested for stability only in that functional, from which the others start. The d⁰ molecules of Cr, Ru and Os were tested too, unless a doubt says otherwise, but are taken as open shells only where all four functionals prefer that by 8 kJ/mol or more, since exact exchange favours it. Other singlet molecules are restricted and untested. r²SCAN has no exact exchange, and usually puts barriers too low. Spin–orbit coupling is left out, but for the levels of free O, OH and halogen atoms, which are from separate first-order PBE0 runs in our DFT code.", "CCSD(T)": "On restricted Hartree–Fock orbitals with a frozen core, in def2-TZVPP, plus MP2's change on going to def2-QZVPP. It isn't extrapolated to a complete basis. Transition metals' outer s and p shells, and the d shells of Ga to Br and In to I, are correlated in these valence bases with no counterpoise correction, which overbinds their saddles and complexes (by up to 26 kJ/mol, or 39%, in a few tests in MP2).", "thermal_terms": "Ideal gases at 1 bar, of rigid rotors with unscaled harmonic vibrations, each in one conformer. The entropy of modes under about 100 cm⁻¹ is damped by Grimme's formula. All the methods share these terms.", "rates": "Transition-state theory from the free reactants over each saddle, with Eckart's tunnelling. That is in series with their meeting, as hard spheres 5 Å across, and with the products' parting, by detailed balance with such a meeting (or for a single product, with its falling apart at kT/h). They're forward rates, in the limit of high pressure, with any complex in a steady state. An error of 10 kJ/mol changes one eightfold at 300 °C. The shared entropies' error can be tenfold too, and isn't in the spread."}, "known_errors": ["Against measurements on small molecules, ωB97M-V missed three of our five marks. Its reaction enthalpies are off by 7 kJ/mol on average (8%) in 27 cases with no transition metal, which passed, and by 20 (24%) in 14 with one, which missed. Its 16 rates of abstraction are off threefold on average, which passed. Its 12 other rates are off twentyfold, and their changes between like cases by 106%, which missed. The worst are its only two of transition metals: Ti(NMe2)4 with NH3 is ten million times too slow, for no known reason, and Fe(CO)4 with H2, which changes spin, 20,000 times too fast. Its 20 activation energies are off by 7 kJ/mol (42%), which missed. In that order CCSD(T), which lacks that Ti case, is off by 6%, 16%, elevenfold, eightfold and 21%. Four more cases have no calculated rate. Nearly all the rates are of silanes and germanes, and none is of Mo, W, Ru, Rh or Ir, nor of an exchange between centres, a silylation, an addition to an oxo or a transfer of O.", "In 47 random cases with a rate, most of them small, a separate search from other random starts gave one over ten times higher in 1 (2%), by 300,000 times, and over ten times lower in 2.", "DFT refines only the potential's lowest saddle for a stage, unless that fails. "], "molecules": {"VOCl3": {"spin": "singlet", "reacting_bonds": ["V–Cl 2.12 Å, order 1.12"], "charges_e": ["V +0.45"], "dipole_D": 0.34, "symmetry_number": 3}, "AlI3": {"spin": "singlet", "reacting_bonds": ["Al–I 2.43 Å, order 1.29"], "charges_e": ["Al +0.35"], "dipole_D": 0.01, "symmetry_number": 6}, "VOCl2I": {"spin": "singlet", "reacting_bonds": ["V–I 2.47 Å, order 1.25"], "charges_e": ["V +0.39"], "dipole_D": 0.87, "symmetry_number": 1}, "AlClI2": {"spin": "singlet", "reacting_bonds": ["Al–Cl 2.07 Å, order 1.26"], "charges_e": ["Al +0.41"], "dipole_D": 0.55, "symmetry_number": 2}}, "reaction_enthalpy_at_298_K_kJ_mol": {"ωB97M-V": -7.3, "PW6B95-D3(BJ)": -9.8, "PBE0-D3(BJ)": -7.3, "r²SCAN-D4": -10.0, "CCSD(T)": -11.8, "range": "4.5 kJ/mol, 49% of their mean size", "signs": "agree"}, "of_which_zero_point_kJ_mol": -0.2, "reaction_entropy_at_298_K_J_mol_K": 20.8, "ωB97M-V_reaction_free_energy_at_1_bar_kJ_mol": {"100 °C": -15.1, "200 °C": -17.3, "300 °C": -19.5, "400 °C": -21.6}, "paths": [{"whole_spin": "singlet", "tries": 64, "path": "The lowest found. A lower one may exist.", "stages": [{"no_barrier": "On the potential the free reactants can fall together into an intermediate with both the old and the new bonds with no barrier. ωB97X-D3(BJ) single points at 21 places on that approach, from +1 to -85 kJ/mol over those molecules in their lowest spins, show none over 4 kJ/mol, though one between two of them wouldn't show, and that functional and basis tend to bind more than ωB97M-V does."}, {"no_barrier": "On the potential the free products can fall together into an intermediate with both the old and the new bonds with no barrier. ωB97X-D3(BJ) single points at 20 places on that approach, from +1 to -74 kJ/mol over those molecules in their lowest spins, show none over 4 kJ/mol, though one between two of them wouldn't show, and that functional and basis tend to bind more than ωB97M-V does."}], "lowest_complexes_found": [{"what": "an intermediate with both the old and the new bonds", "enthalpy_over_the_free_reactants_at_298_K_kJ_mol": {"ωB97M-V": -40.5, "PW6B95-D3(BJ)": -48.8, "PBE0-D3(BJ)": -45.6, "r²SCAN-D4": -34.0, "range": "14.8 kJ/mol, 35% of their mean size", "signs": "agree"}, "entropy_at_298_K_J_mol_K": -168.9, "parting": ["V–Cl 2.44 Å, order 0.61", "Al–I 2.58 Å, order 0.71"], "forming": ["V–I 2.72 Å, order 0.78", "Al–Cl 2.23 Å, order 0.75"], "charge_on_the_first_reactants_atoms_e": -0.04}, {"what": "the products' complex", "enthalpy_over_the_free_reactants_at_298_K_kJ_mol": {"ωB97M-V": -68.5, "PW6B95-D3(BJ)": -86.2, "PBE0-D3(BJ)": -79.7, "r²SCAN-D4": -87.5, "range": "19.0 kJ/mol, 24% of their mean size", "signs": "agree"}, "entropy_at_298_K_J_mol_K": -162.7, "parting": ["V–Cl 3.68 Å, order 0.05", "Al–I 4.08 Å, order 0.00"], "forming": ["V–I 2.41 Å, order 1.46", "Al–Cl 2.11 Å, order 1.14"], "other_bonds_between_the_two": ["O–Al 1.93 Å, order 0.51"], "charge_on_the_first_reactants_atoms_e": -0.1}, {"what": "the reactants' complex", "enthalpy_over_the_free_reactants_at_298_K_kJ_mol": {"ωB97M-V": -52.6, "PW6B95-D3(BJ)": -64.7, "PBE0-D3(BJ)": -62.0, "r²SCAN-D4": -67.6, "range": "15.0 kJ/mol, 24% of their mean size", "signs": "agree"}, "entropy_at_298_K_J_mol_K": -161.4, "parting": ["V–Cl 2.08 Å, order 1.26", "Al–I 2.47 Å, order 1.13"], "forming": ["V–I 3.98 Å, order 0.07", "Al–Cl 3.97 Å, order 0.00"], "other_bonds_between_the_two": ["O–Al 1.96 Å, order 0.48"], "charge_on_the_first_reactants_atoms_e": 0.23}]}], "rates": {"no_saddle": "The methods enter only by the reaction's free energy, so their agreement says nothing of the rate's error.", "°C": [100, 200, 300, 400], "log10_rate_constant_cm3_per_molecule_and_s": {"ωB97M-V": [-9.7, -9.7, -9.6, -9.6], "PW6B95-D3(BJ)": [-9.7, -9.7, -9.6, -9.6], "PBE0-D3(BJ)": [-9.7, -9.7, -9.6, -9.6], "r²SCAN-D4": [-9.7, -9.6, -9.6, -9.6], "CCSD(T)": [-9.7, -9.6, -9.6, -9.6], "range": [0.0, 0.1, 0.0, 0.0]}, "ωB97M-V_log10_chance_per_collision": [0.0, 0.0, 0.0, 0.0], "ωB97M-V_limited_at_300_°C_by": "the reactants' meeting, so this is only a ceiling, and the need to line up can make the real rate far lower"}, "run_times": ["search over shapes, conformers and spins, with the learned potential OrbMol-v2, 4 runs (4 to 5 atoms): 13 to 15 s each on 4 vCPUs (AMD EPYC, Intel Xeon).", "ωB97X-D3(BJ) relaxations and vibrations, and single points in four functionals, in PySCF, 4 runs (4 to 5 atoms): 91 to 311 s each on 8 vCPUs (AMD EPYC, Intel Xeon).", "search for a reaction's path, with the learned potential OrbMol-v2 (9 atoms): 98 s on 16 vCPUs (Intel Xeon).", "ωB97X-D3(BJ) single points along a path, in PySCF, 2 runs (9 atoms): 571 to 853 s each on 16 vCPUs (AMD EPYC).", "ωB97X-D3(BJ) relaxation of a complex, its vibrations, and single points in four functionals, in PySCF, 3 runs (9 atoms): 1,850 to 2,213 s each on 16 vCPUs (AMD EPYC).", "CCSD(T) in a triple-zeta basis, and MP2 in that and a quadruple-zeta one, in PySCF, 4 runs (4 to 5 atoms): 207 to 766 s each on 8 vCPUs (AMD EPYC)."]}